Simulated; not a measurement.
{"title": "A radical breaks one of a surface atom's bonds (the etchant: H; the surface: 4H-SiC(0001), with one F on each top Si atom; the site: 1; the bond: to *C (a back bond); the atom's end groups: F₂; the atom's bonds to the solid: 2; the atom that the radical attacks: the reacting one; the earlier steps: 1 × F₂)", "sort": "a radical breaks one of a surface atom's bonds", "series": [{"series": "A radical breaks one of a surface atom's bonds (the surface: 4H-SiC(0001), with one F on each top Si atom; the site: 1; the bond: to *C (a back bond); the atom's end groups: F₂; the atom's bonds to the solid: 2; the atom that the radical attacks: the reacting one; the earlier steps: 1 × F₂)", "what_changes": "the etchant", "here": "H"}, {"series": "A radical breaks one of a surface atom's bonds (the etchant: H; the surface: 4H-SiC(0001), with one F on each top Si atom; the site: 1; the bond: to *C (a back bond); the atom's end groups: F₂; the atom's bonds to the solid: 2; the earlier steps: 1 × F₂)", "what_changes": "the atom that the radical attacks", "here": "the reacting one"}, {"series": "A radical breaks one of a surface atom's bonds (the etchant: H; the atom's end groups: F₂; the atom's bonds to the solid: 2; the atom that the radical attacks: the reacting one; the earlier steps: 1 × F₂; the kind of bond: one to the solid)", "what_changes": "the surface and its site, and where an atom has unlike bonds the one that breaks", "here": "4H-SiC(0001), with one F on each top Si atom; site 1; (*C)₂SiF₂; bond to *C (a back bond)"}, {"series": "A radical breaks one of a surface atom's bonds (the etchant: H; the surface: 4H-SiC(0001), with one F on each top Si atom; the site: 1; the atom's end groups at first: F; the atom that the radical attacks: the reacting one; the kind of bond: one to the solid; the earlier steps' gas: F₂)", "what_changes": "the number of earlier steps on that atom", "here": "1, (*C)₂SiF₂, bond to *C (a back bond)"}], "method": "The structures were to be converged with r²SCAN+rVV10 on a slab, in VASP 6.6.1, after any search for them with a learned potential.", "no_result": "The step wasn't searched, since the product of the earlier step (*C)₃SiF + F₂(g) → (*C)₂SiF₂ + *CF rearranged as it relaxed. ", "run_times": ["r²SCAN+rVV10 relaxation in VASP, with the learned potential PET-MAD choosing the steps, 2 runs (120 atoms): 373 to 444 s each on 16 vCPUs (AMD EPYC).", "r²SCAN+rVV10 single point in VASP, after a rough start in RPBE, 4 runs (120 to 122 atoms): 179 to 358 s each on 32 vCPUs (AMD EPYC).", "search for the lowest product with the learned potential PET-MAD and D3(BJ), 2 runs (122 atoms): 381 to 435 s each on 16 vCPUs (AMD EPYC).", "r²SCAN+rVV10 relaxation of a molecule in VASP, with the learned potential PET-MAD choosing the steps (2 atoms): 123 s on 8 vCPUs (AMD EPYC).", "r²SCAN+rVV10 single point of a molecule in VASP, after a rough start in RPBE (2 atoms): 95 s on 8 vCPUs (AMD EPYC).", "r²SCAN+rVV10 relaxation in VASP, with the learned potential PET-MAD choosing the steps, 2 runs (122 atoms): 221 to 308 s each on 32 vCPUs (AMD EPYC, Intel Xeon)."]}